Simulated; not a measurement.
{"property": "energy of a planar fault in a random alloy", "host": "Ru", "host_structure": "hcp", "alloy": "Ru(1−x)Mo(x) at x = 0.333", "fault": "midpoint of the slip by 1/3[1 -1 0 0] on (0 0 0 1)", "series": ["The midpoint of the slip by 1/3[1 -1 0 0] on (0 0 0 1) in hcp Ru(1−x)Mo(x)"], "definition": "The energy is the excess over the same cell before it slips, for each unit of area. The midpoint lies at or near the top of the slip's barrier. It's the mean over six planes, each slipped in turn, with no atoms changing places, and so with no segregation. The alloy is taken as random, in the host's structure, and needn't be stable so.", "method": "r²SCAN, with plane waves and PAW, in a leaning periodic cell of 72 atoms with no vacuum, and one fault in its 13 Å. The cell is a special quasirandom one of our own making, with as many guests in each plane, annealed so that their pairs, and the changes in those on slipping, are near a random alloy's. Its volume and c/a and atoms were relaxed. After each slip the atoms and the cell's height relaxed again, with each atomic plane's centre held sideways. The plane waves faded out smoothly about a cutoff of 450 eV, with Gaussian smearing of 0.2 eV, and energies are taken to zero width. It was relaxed on 3×3×2 k-points, and its energy is on 6×6×4. The DFT code's search for lower electronic states ran on each final structure, on the coarser mesh, and included magnetic ones. PBEsol and RPBE repeated every slip as single points on r²SCAN's structures, at 360 and 360 eV. The structures were scaled by 0.996 for PBEsol and 1.011 for RPBE, which brings the pure host to that functional's own volume. There is no spin–orbit coupling, and no vibration or temperature. r²SCAN took 3 such cells, from different seeds, and the energy is their mean. The other methods took the first alone, and add r²SCAN's change from that to the mean. The details below are the first's.", "known_errors": "The energy of slip hasn't been checked against measurements. Denser k-meshes moved three metallic alloys' energies by about 2 mJ/m² or less, which is up to a third of a small one. Six pure metals in this short cell were within 3 mJ/m² of their own records, which is 16% for Ag. Dilute cells from different seeds can be alike, and then understate the error. ", "fault_energy_mJ_per_m2": {"r2SCAN": 584, "PBEsol": 635, "RPBE": 550}, "agreement": "The methods agree on the sign. They span 85, or 14% of their mean size.", "by_cell_r2SCAN_mJ_per_m2": [588, 578, 587], "by_slip_mJ_per_m2": {"r2SCAN": [547, 624, 614, 557, 592, 592], "PBEsol": [598, 669, 653, 617, 653, 639], "RPBE": [517, 583, 571, 532, 560, 556]}, "standard_deviation_of_single_slips_r2SCAN_mJ_per_m2": 30.5, "at_the_fault_r2SCAN": {"on_the_coarser_mesh_mJ_per_m2": 576, "expansion_along_the_normal_ang": 0.07, "bonds_across_a_plane": {"Mo–Mo": {"count": 3.2, "mean_ang": 2.749}, "Mo–Ru": {"count": 12.0, "mean_ang": 2.706}, "Ru–Ru": {"count": 10.7, "mean_ang": 2.714}}}, "before_the_slip_r2SCAN": {"a_ang": 2.74, "c_ang": 4.372, "a_over_the_host's": 1.0133, "bonds_in_the_cell": {"Mo–Mo": {"count": 47.0, "mean_ang": 2.775}, "Mo–Ru": {"count": 194.0, "mean_ang": 2.717}, "Ru–Ru": {"count": 191.0, "mean_ang": 2.709}}, "mean_bader_charges_e": {"Ru": -0.29, "Mo": 0.58}, "cell_ang": [[8.22, -4.746, 0.0], [0.0, 9.492, 0.0], [0.0, 0.0, 13.116]], "atoms_ang": ["Ru 1.360 0.803 1.093", "Ru 2.762 3.168 1.084", "Mo 4.096 0.791 1.065", "Ru 5.486 3.182 1.093", "Mo 6.852 0.816 1.117", "Ru -0.004 7.950 1.065", "Mo 1.309 5.428 1.131", "Mo 2.693 -1.605 1.160", "Ru 4.075 5.521 1.093", "Ru 5.468 -1.612 1.078", "Ru 6.862 -3.952 1.084", "Ru 0.013 3.126 1.104", "Ru 2.731 1.578 3.264", "Ru 4.092 3.937 3.252", "Ru 5.459 1.584 3.336", "Mo 6.792 3.940 3.198", "Mo 0.040 6.378 3.357", "Ru 1.369 -0.761 3.266", "Ru 2.755 6.320 3.272", "Ru 4.122 -0.765 3.299", "Mo 5.428 -3.173 3.181", "Mo 6.877 -0.820 3.261", "Ru 0.022 1.555 3.291", "Ru 1.385 3.943 3.315", "Ru 1.389 0.804 5.452", "Ru 2.753 3.148 5.461", "Ru 4.093 0.799 5.429", "Ru 5.503 3.166 5.470", "Ru 6.816 0.772 5.466", "Mo -0.011 7.916 5.511", "Ru 1.385 5.503 5.442", "Mo 2.771 -1.614 5.365", "Mo 4.123 5.457 5.542", "Ru 5.479 -1.602 5.519", "Mo 6.916 -3.887 5.521", "Ru 0.012 3.193 5.448", "Ru 2.739 1.580 7.609", "Ru 4.085 3.952 7.648", "Mo 5.446 1.596 7.579", "Ru 6.832 3.951 7.682", "Mo 0.024 6.347 7.645", "Mo 1.413 -0.705 7.741", "Ru 2.744 6.327 7.694", "Ru 4.121 -0.819 7.616", "Ru 5.471 -3.165 7.668", "Ru 6.843 -0.792 7.615", "Ru -0.014 1.570 7.669", "Mo 1.371 3.899 7.592", "Ru 1.362 0.828 9.865", "Mo 2.750 3.181 9.899", "Mo 4.094 0.783 9.890", "Ru 5.498 3.192 9.870", "Mo 6.880 0.815 9.841", "Ru -0.013 7.947 9.837", "Ru 1.394 5.490 9.817", "Ru 2.705 -1.602 9.836", "Ru 4.110 5.535 9.802", "Mo 5.457 -1.583 9.765", "Ru 6.859 -3.942 9.824", "Ru -0.011 3.155 9.843", "Ru 2.722 1.587 12.066", "Ru 4.103 3.933 12.017", "Ru 5.489 1.591 11.980", "Ru 6.815 3.949 12.040", "Mo 0.060 6.421 11.990", "Ru 1.382 -0.744 11.988", "Mo 2.771 6.336 11.928", "Ru 4.098 -0.771 12.011", "Mo 5.481 -3.196 12.078", "Mo 6.871 -0.780 12.113", "Ru 0.007 1.573 11.999", "Ru 1.381 3.954 12.036"]}, "run_times": ["r²SCAN relaxation of the perfect crystal, in the DFT code (2 atoms): 19 s on 8 vCPUs (AMD EPYC).", "r²SCAN relaxation and single point of the perfect alloy, in the DFT code, 3 runs (72 atoms): 792 to 866 s each on 16 vCPUs (AMD EPYC).", "r²SCAN relaxation and single point of the alloy, slipped on one plane, in the DFT code, 18 runs (72 atoms): 658 to 960 s each on 16 vCPUs (AMD EPYC).", "PBEsol search for the perfect crystal's volume, in the DFT code (2 atoms): 7 s on 8 vCPUs (AMD EPYC).", "PBEsol single points on r²SCAN's structures, in the DFT code, 7 runs (72 atoms): 179 to 278 s each on 16 vCPUs (AMD EPYC).", "RPBE search for the perfect crystal's volume, in the DFT code (2 atoms): 9 s on 8 vCPUs (AMD EPYC).", "RPBE single points on r²SCAN's structures, in the DFT code, 7 runs (72 atoms): 194 to 316 s each on 16 vCPUs (AMD EPYC)."]}